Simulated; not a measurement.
{"formula": "Ca(BF4)2", "space_group": "C2/m", "property": "Bader charges", "method": {"name": "r²SCAN, with Bader's analysis of the density", "program": "our DFT code", "known_error": "In our tests on over 100 crystals, our DFT code's and VASP's mean charges of an element differed by 0.01 e in the median, and by about 0.3 e at most, in perchlorates, where our DFT code's match a calculation with all the electrons."}, "notes": ["A Bader charge is not an oxidation state: in a salt it's usually smaller, and in an alloy it also counts how the atoms share the space.", "Our own script averages the atoms' charges, and gives any maximum of the density on a bond between two like atoms of a non-metal or metalloid to those atoms.", "The remaining notes are on the crystal's structure and ground state.", "The gap of a halide in r²SCAN is typically 25 to 35% too narrow, by our tests."], "caution": "The crystal's structure or ground state is in some doubt; see the notes after the results.", "structure": {"cell": {"a": 9.663, "b": 5.585, "c": 5.239, "beta": 90.28}, "sites": [["Ca", "2a", 0, 0, 0], ["B", "4i", 0.3304, 0, 0.3261], ["F", "4i", 0.1886, 0, 0.2557], ["F", "4i", 0.3454, 0, 0.5837], ["F", "8j", 0.1079, 0.295, 0.7844]], "relaxed_in": "r²SCAN", "starting_structure": "a guess, made by putting other elements into another crystal's structure, and relaxing or resizing it with learned potentials"}, "values": {"mean_charges_e": {"Ca": 1.76, "B": 2.53, "F": -0.85}, "mean_basin_volumes_Å3": {"Ca": 12.2, "B": 1.0, "F": 15.7}}, "ground_state": {"method": "r²SCAN", "program": "our DFT code", "energy_above_hull_meV_per_atom": 37, "magnetic_order": "none"}, "notes_on_the_results": {"notes": ["The remaining notes are on the crystal's structure and ground state.", "The crystal's relaxation moved far from the starting structure.", "The crystal lies 37 meV per atom above another structure of this formula, in space group Pbca."]}, "run_times": {"this_property": ["Our DFT code, r²SCAN single point with Bader charges (11 atoms, 256 k-points): 16 s on 4 vCPUs (AMD EPYC)."]}}